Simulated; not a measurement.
{"formula": "CaY8", "space_group": "I4/mmm", "property": "orbital make-up of the electronic states", "method": {"name": "r²SCAN, with Löwdin's projections of the states", "program": "our DFT code", "known_error": "In our tests on 61 crystals, our DFT code and VASP agreed within 0.05 eV on a centre and 1 point on a share nine times in ten, but another choice of orbitals often changes a share by 10 to 60% of itself, and typically moves a centre by 0.1 eV, or by 0.3 for an early metal's d and 0.7 for a metal's p."}, "notes": ["Our DFT code projects the states on free atoms' orbitals, made orthogonal by Löwdin's method, and our own script averages over energy, so counts and shares are approximate.", "A shell's centre is the mean energy of the middle 80% of its filled states, over all its element's atoms, and its marks are the means around their 10% and 90% points. Its count includes its share of the bonds, so a formally empty shell has one too.", "Energies are from the Fermi level, and states are counted down to −17 eV. A shell may have gaps between its marks, so its centre is a mean and needn't be a level. Weight in a distant band can pull a mark far out, and the centre too.", "Densities of states are of both spins, and are converged to about 5%, except beside narrow peaks and in dips. Those at the Fermi level are averaged over about 0.1 eV, so beside a steep edge they take in its tail.", "The rest of the states lies in shells that aren't named, such as most elements' outer s, or in no orbital, as between the atoms. Most metals' empty p shells aren't projected on, so their neighbours' counts and shares take in part of that weight.", "The empty d shell of Ca is projected on for the shares, and not for the counts.", "The d shells of Ca and Y are wide enough to take in part of the neighbours' states, so their weight in the filled states and at the Fermi level can be too high.", "The remaining notes are on the crystal's structure and ground state.", "r²SCAN can give a metal moments that are too large, or that the real one lacks, and can choose the wrong order."], "caution": "The crystal's structure or ground state is in some doubt; see the notes after the results.", "values": {"filled_shells": {"Y 4d": {"electrons_per_atom": 2.1, "centre_eV": -0.92, "lower_mark_eV": -2.0, "upper_mark_eV": -0.2}}, "states_at_the_fermi_level_per_eV_per_atom": 1.0, "mean_states_per_eV_per_atom_in_ranges_from_the_fermi_level": {"−1.5 to 0 eV": 1.16, "−0.3 to 0 eV": 1.09, "0 to 0.3 eV": 1.03, "0 to 1.5 eV": 1.55}, "shares_at_the_fermi_level_percent": {"Y 4d": 80, "Ca 3d": 5, "the rest": 15}, "states_at_the_fermi_level_per_eV_per_atom_of_its_element": {"Ca 3d": 0.49, "Y 4d": 0.9}}, "structure": {"cell": {"a": 10.976, "c": 5.179}, "sites": [["Ca", "2a", 0, 0, 0], ["Y", "8h", 0.3262, 0.3262, 0], ["Y", "8i", 0.3386, 0, 0]], "relaxed_in": "r²SCAN", "starting_structure": "a guess, made by putting other elements into a known structure and scaling its cell"}, "ground_state": {"method": "r²SCAN", "program": "our DFT code", "energy_above_hull_meV_per_atom": 91, "magnetic_order": "antiferromagnetic", "kind_of_order_is_decided_in_this_method": false}, "notes_on_the_results": {"notes": ["Within 1.5 eV of the Fermi level the density of states, per eV and atom and averaged over about 0.1 eV, is highest (1.82) at +1.30 eV. Within 1.5 eV of the Fermi level it is lowest (0.80) at −1.10 eV.", "The remaining notes are on the crystal's structure and ground state.", "The magnetic order is undecided, since the runs disagree on how the lowest states rank.", "In its magnetic order, a distortion strains the crystal by up to 2.5%, which is averaged out in the structure that is given."]}, "run_times": {"this_property": ["Our DFT code, r²SCAN single point with density of states, 2 runs (18 atoms, 147 k-points, 980-point k-mesh for the density of states, spin-polarised): 3.2 to 4.2 min each on 16 vCPUs (AMD EPYC).", "Of these, the runs added for the analysis of the shells (methods run: r²SCAN) used 68 vCPU-minutes.", "Of these, the runs added for the analysis of the Fermi level (methods run: r²SCAN) used 51 vCPU-minutes.", "A calculation may also rest on runs that weren't added for it."]}}